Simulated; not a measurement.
{"property": "how strain changes a point defect's energies", "host": "crystalline InGaZnO4 with Ga and Zn ordered", "formula": "InGaZnO4", "defect": "W on a site of In paired with Zn on a site of Ga", "symbol": "W_In–Zn_Ga", "method": "Plane-wave PAW DFT, in a supercell of 168 sites with one k-point away from Γ, Gaussian smearing of 0.01 eV and no symmetry, at 0 K and without vibrations, dispersion or spin–orbit coupling. Each charge starts from its own lowest site, structure and spin, which a search of many sites, rebonded shapes and random moves had found in r²SCAN and HSE06, without strain and with an older build. HSE06 relaxed the atoms to 0.005 eV/Å without strain, and to 0.01 at each strain of the series. DD-r²SCAN and r²SCAN each moved the atoms again, without strain. Each method has its own lattice and elastic constants, and its cutoff's middle is 510 eV in HSE06, 570 eV in DD-r²SCAN and 570 eV in r²SCAN. DD-r²SCAN is a dielectric-dependent global hybrid on r²SCAN, whose 24.7% of exact exchange is the inverse of r²SCAN's optical permittivity. Each relaxed cell was searched for lower electronic states, with an open shell's net spin held. A strained one starts from the unstrained structure and magnetic order, so another form may come lower under strain. Dipoles come from the stress less the perfect supercell's, averaged over the defect's own symmetry. Charged formation energies have Kumagai and Oba's correction, with r²SCAN's static permittivity and its slope in the strain. Their dipoles take the band edge's own slope, in place of the program's estimated offset.", "known_error": "Against measurements, and as a share of their mean size, HSE06 missed the volumes of 12 dopants in Si, Ge, GaAs and diamond by 20% on average, the pressure shifts of 16 levels in Si, Ge, GaAs and InP by 19%, and the traceless dipoles of 6 defects in Si and diamond by 26%, with every clear sign right. Most of those levels' shifts are largely the band's own. No other host was checked, and so no oxide or nitride.", "definitions": "Strain and stress are positive in tension. The conventional cell's a lies along x and its b in the plane of x and y, and tensors are listed as xx, yy, zz, yz, xz and xy. The elastic dipole is minus the formation energy's slope in the strain, with the atoms' chemical potentials fixed. The relaxation volume is that energy's slope in the pressure, where 1 Å³ is 6.24 meV/GPa. It's the crystal's change of volume at a fixed number of sites. An atom's listed neighbours are only its nearest, and may leave out bonds that are over about a tenth longer. A charged defect's values depend on where its electrons go, and have the Fermi level tied to the valence band's top unless they name the conduction band. Where a strain splits either edge, dipoles and slopes take its mean, while the series takes the highest valence state and the lowest conduction one. Under biaxial strain the crystal is a film on the named plane with a free face, and under uniaxial stress a bar along the named direction with free sides, both by linear elasticity. The values hold only for the printed form and its copies under the host's symmetry. Any form on an unlike site or along an unlike bond wasn't strained, though it can lie close in energy and have slopes of the other sign.", "notes": ["All the methods share a supercell and k-point that needn't have the host's symmetry. Where an unpaired electron has nearly equal orbitals to choose from, that can pick one or turn the dipole."], "host_crystal": {"space_group": "P2/m", "a_b_c_Å": {"HSE06": [5.751, 3.292, 8.862], "DD-r²SCAN": [5.718, 3.272, 8.774], "r²SCAN": [5.758, 3.296, 8.828]}, "β_in_HSE06_degrees": 103.1, "volume_per_atom_Å3": {"HSE06": 11.67, "DD-r²SCAN": 11.42, "r²SCAN": 11.65}, "bulk_modulus_GPa": {"HSE06": 171, "DD-r²SCAN": 189, "r²SCAN": 176}, "elastic_constants_in_HSE06_GPa": {"C11": 278, "C12": 146, "C13": 133, "C15": 8, "C22": 283, "C23": 132, "C25": -10, "C33": 206, "C35": 2, "C44": 73, "C46": -11, "C55": 71, "C66": 66}, "band_gap_eV": {"HSE06": 3.03, "DD-r²SCAN": 4.2, "r²SCAN": 1.79}, "gap_under_pressure_meV_per_GPa": {"HSE06": 23.1, "DD-r²SCAN": 23.0, "r²SCAN": 19.7}, "dipole_to_add_per_unit_charge_for_the_conduction_band_in_HSE06_eV": [6.1, 8.3, 1.0, 0.0, 0.0, 0.0]}, "states": [{"charge": 2, "net_spin_μB": 0, "structure_in_HSE06": {"point_group_within_0.1_Å": "1", "in_words": "One W has 6 O at 1.81 to 2.08 Å, and lies on a site of In, which in the perfect crystal has 6 neighbours at a mean 2.19 Å. One Zn has 3 O at 1.96 to 1.99 Å and 2 O at 2.17 to 2.20 Å, and lies 0.16 Å from a site of Ga, which in the perfect crystal has 5 neighbours at a mean 1.96 Å. The host's other largest moves are O by 0.59 Å, O by 0.56 Å, In by 0.45 Å and O by 0.41 Å.", "nearest_atoms_Å": ["W -0.44 -0.79 -1.60", "Zn 0.44 0.79 1.59", "O 0.17 0.57 -0.58", "O 0.19 -2.24 -0.60", "O 1.11 -0.84 -2.63", "O -0.48 2.52 1.66", "O 2.39 0.81 1.82", "O -0.49 -0.95 1.79", "O -2.21 -0.84 -0.69", "O -1.34 0.59 -2.76", "O -1.34 -2.28 -2.75", "O 0.51 0.80 3.76", "In 2.58 0.84 -2.06", "O 2.27 -2.49 1.17", "O 2.54 0.79 -4.46"]}, "Bader_charges_and_volumes_in_HSE06": "W +3.23 e and 8.6 Å³; Zn +1.37 e and 9.9 Å³; the perfect host's Ga +1.99 e and 8.0 Å³; the perfect host's In +1.98 e and 11.6 Å³; the perfect host's O -1.33 e and 13.1 Å³; the perfect host's Zn +1.35 e and 9.8 Å³", "elastic_dipole_eV": {"HSE06": [7.5, -1.2, 17.3, 0.2, 1.8, -0.3], "DD-r²SCAN": [7.5, -1.3, 17.1, 0.3, 1.7, -0.2], "r²SCAN": [6.8, -1.1, 16.5, 0.3, 1.2, -0.2]}, "relaxation_volume_Å3": {"HSE06": 9.9, "DD-r²SCAN": 8.5, "r²SCAN": 8.5}, "relaxation_volume_with_the_Fermi_level_at_the_conduction_band_Å3": {"HSE06": 17.3, "DD-r²SCAN": 15.8, "r²SCAN": 14.8}, "slopes_of_the_formation_energy": {"meV_per_%_of_biaxial_strain": {"(0 0 1)": {"HSE06": 159, "DD-r²SCAN": 147, "r²SCAN": 146}}, "meV_per_%_of_strain_under_uniaxial_stress": {"[1 0 0]": {"HSE06": 1, "DD-r²SCAN": -7, "r²SCAN": -3}}}}, {"charge": 1, "net_spin_μB": 1, "structure_in_HSE06": {"point_group_within_0.04_Å": "1", "in_words": "One W has 6 O at 1.86 to 2.07 Å, and lies on a site of In, which in the perfect crystal has 6 neighbours at a mean 2.19 Å. One Zn has 3 O at 1.96 to 1.97 Å and 2 O at 2.19 to 2.26 Å, and lies 0.15 Å from a site of Ga, which in the perfect crystal has 5 neighbours at a mean 1.96 Å. The host's other largest moves are O by 0.32 Å. The largest moments, in μB, are 0.78 on W.", "nearest_atoms_Å": ["Zn 0.45 -0.81 1.60", "W -0.46 0.81 -1.59", "O 0.32 -0.59 -0.65", "O -0.47 -2.54 1.69", "O 2.39 -0.82 1.85", "O -0.49 0.90 1.77", "O -1.26 2.25 -2.70", "O -2.21 0.82 -0.64", "O 0.40 2.31 -0.53", "O 1.31 0.87 -2.61", "O -1.37 -0.66 -2.72", "O 0.50 -0.83 3.79"]}, "Bader_charges_and_volumes_in_HSE06": "W +2.90 e and 9.8 Å³; Zn +1.36 e and 9.9 Å³", "elastic_dipole_eV": {"HSE06": [2.6, -1.0, 8.0, 0.2, 0.4, 1.2], "DD-r²SCAN": [2.8, -0.6, 7.2, 0.2, 0.3, 1.2], "r²SCAN": [2.2, -0.6, 6.8, 0.1, 0.0, 1.0]}, "relaxation_volume_Å3": {"HSE06": 4.3, "DD-r²SCAN": 3.5, "r²SCAN": 3.3}, "relaxation_volume_with_the_Fermi_level_at_the_conduction_band_Å3": {"HSE06": 8.0, "DD-r²SCAN": 7.2, "r²SCAN": 6.5}, "slopes_of_the_formation_energy": {"meV_per_%_of_biaxial_strain": {"(0 0 1)": {"HSE06": 87, "DD-r²SCAN": 67, "r²SCAN": 68}}, "meV_per_%_of_strain_under_uniaxial_stress": {"[1 0 0]": {"HSE06": 7, "DD-r²SCAN": 0, "r²SCAN": 4}}}}, {"charge": 0, "net_spin_μB": 2, "structure_in_HSE06": {"point_group_within_0.04_Å": "m", "in_words": "One W has 6 O at 2.02 to 2.14 Å, and lies on a site of In, which in the perfect crystal has 6 neighbours at a mean 2.19 Å. One Zn has 4 O at 1.97 to 2.08 Å and 1 O at 2.35 Å, and lies on a site of Ga, which in the perfect crystal has 5 neighbours at a mean 1.96 Å. The largest moments, in μB, are 1.56 on W.", "nearest_atoms_Å": ["W -0.96 0.00 1.54", "Zn 0.95 0.00 -1.53", "O -0.97 0.00 -1.98", "O 1.91 -1.73 -1.80", "O 1.91 1.73 -1.79", "O -0.05 -1.53 2.52", "O -1.91 1.49 0.55", "O -0.05 1.52 2.52", "O -1.91 -1.50 0.55", "O 0.87 0.00 0.54", "O -2.82 0.00 2.61", "O 0.94 0.00 -3.89"]}, "Bader_charges_and_volumes_in_HSE06": "W +2.51 e and 11.5 Å³; Zn +1.36 e and 9.9 Å³", "elastic_dipole_eV": {"HSE06": [0.9, -0.7, 1.3, 0.0, 0.5, 0.0], "DD-r²SCAN": [1.3, -0.5, 0.9, 0.0, 0.4, 0.0], "r²SCAN": [0.9, -0.9, 0.7, 0.0, 0.5, 0.0]}, "relaxation_volume_Å3": {"HSE06": 0.7, "DD-r²SCAN": 0.6, "r²SCAN": 0.3}, "slopes_of_the_formation_energy": {"meV_per_%_of_biaxial_strain": {"(0 0 1)": {"HSE06": 15, "DD-r²SCAN": 3, "r²SCAN": 8}}, "meV_per_%_of_strain_under_uniaxial_stress": {"[1 0 0]": {"HSE06": -4, "DD-r²SCAN": -10, "r²SCAN": -8}}}}], "levels": [{"transition": "(+2/+1)", "above_the_valence_band_eV": {"HSE06": 2.4, "DD-r²SCAN": 2.73, "r²SCAN": 1.58}, "growth_of_its_distance_from_the_valence_band_meV_per_GPa": {"HSE06": -35, "DD-r²SCAN": -31, "r²SCAN": -32}, "growth_of_its_distance_from_the_conduction_band_meV_per_GPa": {"HSE06": 58, "DD-r²SCAN": 54, "r²SCAN": 52}}, {"transition": "(+1/0)", "notes": ["These charges' lowest forms are different centres, on unlike sites, along unlike axes or with their parts exchanged. So this level and its shifts hold only if the defect can move from one to the other.", "In r²SCAN it lies outside the gap."], "above_the_valence_band_eV": {"HSE06": 2.94, "DD-r²SCAN": 3.33, "r²SCAN": 2.06}, "growth_of_its_distance_from_the_valence_band_meV_per_GPa": {"HSE06": -22, "DD-r²SCAN": -18, "r²SCAN": -19}, "growth_of_its_distance_from_the_conduction_band_meV_per_GPa": {"HSE06": 45, "DD-r²SCAN": 41, "r²SCAN": 39}}], "agreement_of_the_methods": "Each of the defect's volumes and slopes has 3 methods. Of the 12 that aren't close to zero, they agree on every sign, and their range is a median 16% of the largest size. They agree on the order of the charges' volumes.", "series_in_HSE06": {"hydrostatic_pressure": {"volume_change_%": [-1.5, 0.0, 1.5], "pressure_GPa": [2.68, 0.0, -2.45], "band_gap_eV": [3.092, 3.032, 2.974], "charge_+2": {"change_in_formation_energy_meV": [151, 0, -165], "the_same_at_the_conduction_band_meV": [270, 0, -282], "mean_distance_from_W_to_its_5_nearest_O_Å": [1.907, 1.91, 1.913], "mean_distance_from_Zn_to_its_4_nearest_O_Å": [2.011, 2.018, 2.024]}, "charge_+1": {"change_in_formation_energy_meV": [66, 0, -76], "the_same_at_the_conduction_band_meV": [125, 0, -134], "mean_distance_from_W_to_its_6_nearest_O_Å": [1.991, 1.996, 2.0], "mean_distance_from_Zn_to_its_4_nearest_O_Å": [2.012, 2.018, 2.022]}, "charge_0": {"change_in_formation_energy_meV": [9, 0, -14], "mean_distance_from_W_to_its_6_nearest_O_Å": [2.051, 2.056, 2.061], "mean_distance_from_Zn_to_its_4_nearest_O_Å": [1.994, 2.006, 2.019]}, "(+2/+1)_above_the_valence_band_eV": [2.318, 2.404, 2.493], "(+1/0)_between_different_centres_above_the_valence_band_eV": [2.888, 2.944, 3.007], "notes": ["At +1.5%, (+1/0) lies in the conduction band, so the charge 0 isn't stable in the gap there, though the supercell holds it."]}, "biaxial_strain_on_(0 0 1)": {"strain_%": [-2.0, -1.0, 0.0, 1.0, 2.0], "stress_GPa": [-5.47, -2.64, 0.0, 2.47, 4.77], "volume_change_per_unit_strain": 0.71, "band_gap_eV": [3.303, 3.166, 3.032, 2.904, 2.783], "rise_of_the_valence_top_beyond_its_mean_slope_meV": [0, 0, 0, -1, -5], "charge_+2": {"change_in_formation_energy_meV": [-371, -178, 0, 148, 264], "the_same_at_the_conduction_band_meV": [170, 89, 0, -109, -235], "mean_distance_from_W_to_its_5_nearest_O_Å": [1.906, 1.908, 1.91, 1.912, 1.914], "mean_distance_from_Zn_to_its_4_nearest_O_Å": [1.994, 2.006, 2.018, 2.028, 2.038]}, "charge_+1": {"change_in_formation_energy_meV": [-168, -89, 0, 90, 176], "the_same_at_the_conduction_band_meV": [102, 45, 0, -38, -73], "mean_distance_from_W_to_its_6_nearest_O_Å": [1.988, 1.992, 1.996, 1.999, 2.002], "mean_distance_from_Zn_to_its_4_nearest_O_Å": [1.996, 2.007, 2.018, 2.027, 2.036]}, "charge_0": {"change_in_formation_energy_meV": [-6, -9, 0, 20, 46], "mean_distance_from_W_to_its_6_nearest_O_Å": [2.044, 2.05, 2.056, 2.062, 2.067], "mean_distance_from_Zn_to_its_4_nearest_O_Å": [1.984, 1.995, 2.006, 2.017, 2.028]}, "(+2/+1)_above_the_valence_band_eV": [2.606, 2.493, 2.404, 2.346, 2.316], "(+1/0)_between_different_centres_above_the_valence_band_eV": [3.107, 3.024, 2.944, 2.873, 2.814], "notes": ["At +2%, (+1/0) lies in the conduction band, so the charge 0 isn't stable in the gap there, though the supercell holds it."]}, "uniaxial_stress_along_[1 0 0]": {"strain_%": [-1.0, 0.0, 1.0], "stress_GPa": [-1.73, 0.0, 1.7], "volume_change_per_unit_strain": 0.24, "band_gap_eV": [3.063, 3.032, 3.002], "charge_+2": {"change_in_formation_energy_meV": [-8, 0, -7], "the_same_at_the_conduction_band_meV": [53, 0, -68], "mean_distance_from_W_to_its_5_nearest_O_Å": [1.908, 1.91, 1.912], "mean_distance_from_Zn_to_its_4_nearest_O_Å": [2.014, 2.018, 2.022]}, "charge_+1": {"change_in_formation_energy_meV": [-10, 0, 6], "the_same_at_the_conduction_band_meV": [21, 0, -25], "mean_distance_from_W_to_its_6_nearest_O_Å": [1.994, 1.996, 1.997], "mean_distance_from_Zn_to_its_4_nearest_O_Å": [2.014, 2.018, 2.021]}, "charge_0": {"change_in_formation_energy_meV": [6, 0, -3], "mean_distance_from_W_to_its_6_nearest_O_Å": [2.053, 2.056, 2.059], "mean_distance_from_Zn_to_its_4_nearest_O_Å": [2.003, 2.006, 2.009]}, "(+2/+1)_above_the_valence_band_eV": [2.403, 2.404, 2.417], "(+1/0)_between_different_centres_above_the_valence_band_eV": [2.96, 2.944, 2.936]}}, "run_times": ["HSE06 relaxation and search for lower states of the perfect supercell, in the DFT code (168 atoms): 39 s on one H100.", "HSE06 relaxation and search for lower states, in the DFT code, 3 runs (168 atoms): 31 to 47 s each on one H200.", "HSE06 relaxations and searches for lower states under strain of the perfect supercell, in the DFT code, 3 runs (168 atoms): 62 to 110 s each on one H200.", "HSE06 relaxations and searches for lower states under strain, in the DFT code, 3 runs (168 atoms): 213 to 326 s each on one H200.", "DD-r²SCAN relaxation and search for lower states of the perfect supercell, in the DFT code (168 atoms): 48 s on one H200.", "DD-r²SCAN relaxation and search for lower states, in the DFT code, 3 runs (168 atoms): 44 to 72 s each on one H200.", "r²SCAN relaxation and search for lower states of the perfect supercell, in the DFT code (168 atoms): 88 s on 16 vCPUs (AMD EPYC).", "r²SCAN relaxation and search for lower states, in the DFT code, 3 runs (168 atoms): 171 to 471 s each on 16 vCPUs (AMD EPYC, Intel Xeon)."]}